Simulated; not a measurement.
{"series": "Reactions of WO2Cl2 in the gas: insertion at W–Cl", "what_changes": "the other molecule", "about": "These values are gathered from the members' own records, and the series may have further members that aren't given here. A pair of members is compared in the methods that have both. The methods disagree on it if two put it in opposite orders, each by more than any stated margin, and it's otherwise too close to tell if one is within that margin. Signs are counted likewise. A percentage is null where the mean size is within the margin. Agreement between methods doesn't show that they're right.", "quantities": [{"quantity": "the reaction's enthalpy at 298 K, in kJ/mol", "methods_and_checks": ["Single points in def2-TZVPD in PySCF, on ωB97X-D3(BJ) structures (or in a few cases ωB97X-V's) that the learned potential OrbMol-v2 proposed, with harmonic thermal terms. Each is one reaction of free molecules in the gas, which was listed by rule, and the pair may react faster in another way. Against measurements on small molecules, ωB97M-V missed three of our five marks. Its reaction enthalpies are off by 7 kJ/mol on average (8%) in 27 cases with no transition metal, which passed, and by 20 (24%) in 14 with one, which missed. Its 16 rates of abstraction are off threefold on average, which passed. Its 12 other rates are off twentyfold, and their changes between like cases by 106%, which missed. The worst are its only two of transition metals: Ti(NMe2)4 with NH3 is ten million times too slow, for no known reason, and Fe(CO)4 with H2, which changes spin, 20,000 times too fast. Its 20 activation energies are off by 7 kJ/mol (42%), which missed. In that order CCSD(T), which lacks that Ti case, is off by 6%, 16%, elevenfold, eightfold and 21%. Four more cases have no calculated rate. Nearly all the rates are of silanes and germanes, and none is of Mo, W, Ru, Rh or Ir, nor of an exchange between centres, a silylation, an addition to an oxo or a transfer of O."], "members": [{"member": "WO2Cl2 + GeH2 → WO2(GeH2Cl)Cl", "note": "Its own record has doubts.", "ωB97M-V": -122.7, "PW6B95-D3(BJ)": -124.9, "PBE0-D3(BJ)": -137.9, "r²SCAN-D4": -133.8}, {"member": "WO2Cl2 + SiCl2 → WO2(SiCl3)Cl", "note": "Its own record has doubts.", "ωB97M-V": -104.0, "PW6B95-D3(BJ)": -108.2, "PBE0-D3(BJ)": -121.8, "r²SCAN-D4": -116.0}, {"member": "WO2Cl2 + SiF2 → WO2(SiClF2)Cl", "note": "Its own record has doubts.", "ωB97M-V": -92.6, "PW6B95-D3(BJ)": -98.6, "PBE0-D3(BJ)": -112.1, "r²SCAN-D4": -112.1}, {"member": "WO2Cl2 + SiH2 → WO2(SiH2Cl)Cl", "note": "Its own record has doubts.", "ωB97M-V": -194.1, "PW6B95-D3(BJ)": -202.0, "PBE0-D3(BJ)": -212.3, "r²SCAN-D4": -209.0}, {"member": "WO2Cl2 + SiHCl → WO2(SiHCl2)Cl", "note": "Its own record has doubts.", "ωB97M-V": -156.6, "PW6B95-D3(BJ)": -162.2, "PBE0-D3(BJ)": -174.2, "r²SCAN-D4": -170.0}], "agreement": {"margin": 4.0, "all methods": {"on_each_member's_sign": {"agree": 5, "disagree": 0}, "on_each_pair's_order": {"agree": 9, "disagree": 0, "too_close_to_tell": 1}}, "PW6B95-D3(BJ) against ωB97M-V": {"on_each_member's_sign": {"agree": 5, "disagree": 0}, "on_each_pair's_order": {"agree": 10, "disagree": 0}, "mean_difference": -5.18, "mean_absolute_difference_as_percent_of_the_mean_size": 3.9, "mean_absolute_difference_in_changes_between_members_as_percent_of_their_mean_size": 5.2}, "PBE0-D3(BJ) against ωB97M-V": {"on_each_member's_sign": {"agree": 5, "disagree": 0}, "on_each_pair's_order": {"agree": 10, "disagree": 0}, "mean_difference": -17.7, "mean_absolute_difference_as_percent_of_the_mean_size": 13.2, "mean_absolute_difference_in_changes_between_members_as_percent_of_their_mean_size": 3.6}, "r²SCAN-D4 against ωB97M-V": {"on_each_member's_sign": {"agree": 5, "disagree": 0}, "on_each_pair's_order": {"agree": 9, "disagree": 0, "too_close_to_tell": 1}, "mean_difference": -14.2, "mean_absolute_difference_as_percent_of_the_mean_size": 10.6, "mean_absolute_difference_in_changes_between_members_as_percent_of_their_mean_size": 7.7}}}, {"quantity": "the enthalpy of the fastest path's highest saddle over the free reactants at 298 K, in kJ/mol", "methods_and_checks": ["Single points in def2-TZVPD in PySCF, on ωB97X-D3(BJ) structures (or in a few cases ωB97X-V's) that the learned potential OrbMol-v2 proposed, with harmonic thermal terms. Each is one reaction of free molecules in the gas, which was listed by rule, and the pair may react faster in another way. Against measurements on small molecules, ωB97M-V missed three of our five marks. Its reaction enthalpies are off by 7 kJ/mol on average (8%) in 27 cases with no transition metal, which passed, and by 20 (24%) in 14 with one, which missed. Its 16 rates of abstraction are off threefold on average, which passed. Its 12 other rates are off twentyfold, and their changes between like cases by 106%, which missed. The worst are its only two of transition metals: Ti(NMe2)4 with NH3 is ten million times too slow, for no known reason, and Fe(CO)4 with H2, which changes spin, 20,000 times too fast. Its 20 activation energies are off by 7 kJ/mol (42%), which missed. In that order CCSD(T), which lacks that Ti case, is off by 6%, 16%, elevenfold, eightfold and 21%. Four more cases have no calculated rate. Nearly all the rates are of silanes and germanes, and none is of Mo, W, Ru, Rh or Ir, nor of an exchange between centres, a silylation, an addition to an oxo or a transfer of O."], "members": [{"member": "WO2Cl2 + GeH2 → WO2(GeH2Cl)Cl", "note": "Its own record has doubts.", "ωB97M-V": -121.7, "PW6B95-D3(BJ)": -125.2, "PBE0-D3(BJ)": -136.7, "r²SCAN-D4": -133.9}, {"member": "WO2Cl2 + SiF2 → WO2(SiClF2)Cl", "note": "Its own record has doubts.", "ωB97M-V": 4.7, "PW6B95-D3(BJ)": -2.9, "PBE0-D3(BJ)": -8.6, "r²SCAN-D4": -6.0}], "agreement": {"margin": 4.0, "all methods": {"on_each_member's_sign": {"agree": 1, "disagree": 1}, "on_each_pair's_order": {"agree": 1, "disagree": 0}}, "PW6B95-D3(BJ) against ωB97M-V": {"on_each_member's_sign": {"agree": 1, "disagree": 0, "too_close_to_tell": 1}, "on_each_pair's_order": {"agree": 1, "disagree": 0}, "mean_difference": -5.55, "mean_absolute_difference_as_percent_of_the_mean_size": 8.8, "mean_absolute_difference_in_changes_between_members_as_percent_of_their_mean_size": 3.2}, "PBE0-D3(BJ) against ωB97M-V": {"on_each_member's_sign": {"agree": 1, "disagree": 1}, "on_each_pair's_order": {"agree": 1, "disagree": 0}, "mean_difference": -14.1, "mean_absolute_difference_as_percent_of_the_mean_size": 22.4, "mean_absolute_difference_in_changes_between_members_as_percent_of_their_mean_size": 1.3}, "r²SCAN-D4 against ωB97M-V": {"on_each_member's_sign": {"agree": 1, "disagree": 1}, "on_each_pair's_order": {"agree": 1, "disagree": 0}, "mean_difference": -11.5, "mean_absolute_difference_as_percent_of_the_mean_size": 18.1, "mean_absolute_difference_in_changes_between_members_as_percent_of_their_mean_size": 1.2}}}]}